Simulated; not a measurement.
{"material": "I4₁/amd Sn(101) on I4₁/a NbO₂(100)", "family": "metals on semiconductors and insulators", "design": {"substrate": "NbO2", "film": "Sn", "fit": 1}, "method": "One abrupt interface between two stoichiometric slabs in vacuum, at 0 K, with the film strained to the substrate. Indices are on the axes of each space group's standard setting. Each crystal was relaxed beforehand in r²SCAN+rVV10 in VASP. The learned potential PET-MAD ranked its faces and endings, and with D3 chose the arrangement, and but for magnetic metals and some other magnets set the film's thinning and inner displacements and each slab's far face, which DFT holds as they are. r²SCAN+rVV10 in our DFT code (PAW, 480 eV, dipole correction) relaxed up to 6 Å on each side of the interface, and the same atoms of each slab alone, for up to three pairs of endings. The values are those of the pair with the highest work of separation less the cost of its two cuts, which is the potential's less what the bare slabs gain in DFT. Band edges are those of the unstrained bulk crystals in HSE06, plus any spin–orbit shift from r²SCAN in VASP, lined up by the atoms' potentials in each slab's middle, and followed to the interface along any field there.", "check_against_measurements": {"summary": "The barriers were compared with published measurements on 249 pairs, whatever face was measured and with a pair's two barriers related by its measured gap, and were 0.45 eV off for electrons and 0.53 for holes (root mean square), with the largest misses on wide gaps. Their differences between two substrates under one metal beat predicting none, though for electrons only narrowly without the gaps of over 5 eV, but those between two metals on one substrate didn't: they were 0.44 eV off against 0.38, though 70% of those measured at 0.2 eV or more had the right sign. The works were compared with those of 62 pairs, mostly from liquid drops on ceramics or glass and then raised by 28% (the median by which the solid metals' calculated surface energies exceed their liquids' measured surface tensions), and were 0.76 J/m² too high on average, most of all on nitrides, SiC and diamond, and their differences were worse than predicting none (1.04 against 0.54 J/m²). The dipole is unchecked. Where two metals' barriers were calculated to differ by 0.65 eV or more, the measured difference was typically a third of that, so a ranking of metals is the calculation's, and may not hold in real contacts. The 25 electron barriers that were calculated at 0.6 eV or less, with 1.5 eV or more for holes, were 0.5 eV too low on average. About a fifth of the library was added after this comparison: most of its magnets, ordered alloys and semimetals, every crystal of over 24 atoms, and those with Pr, Nd or a noble gas. Eleven electron barriers with those metals, seven of them Cr's, were then 0.77 eV off, or 0.43 without Cr on BN, which was 2.2 eV too low. Three more were stopped unfinished.", "properties": {"electron barrier": {"bar": "missed, with an error in a change of substrate of 0.63 eV, against a bar of 0.40 and 1.31 for predicting no change", "least_change_taken_as_resolved": "0.65 eV"}, "hole barrier": {"bar": "missed, with an error in a change of substrate of 0.80 eV, against a bar of 0.40 and 1.71 for predicting no change", "least_change_taken_as_resolved": "0.8 eV"}}, "failed": {"a barrier's change between two metals on one substrate": "an error of 0.44 eV, against a bar of 0.40 and 0.38 for predicting no change", "work of separation": "an error in a change of 1.04 J/m², against a bar of 0.45 and 0.54 for predicting no change"}}, "known_limit": "Against measurements of liquid metals on crystals with a gap, this method's works of separation did worse than predicting no change. They are those of ideal, clean faces, and can be many times the measured ones, above all on diamond, SiC and nitrides. Our DFT code often warns that a k-mesh, which is shifted off Γ, lacks the crystal's symmetry. For 107 bulk crystals with that warning, the HSE06 gaps were within 0.1 eV of VASP's. Its effect on the slabs is untested.", "warnings": ["Only those faces of NbO₂ that have small cells were tried, so it may have one of lower energy.", "Nothing tests how far the two crystals would react in time, or whether this interface could be grown. Other faces, endings or oxygen contents can give very different values."], "caution": "Some of these results are doubtful; see the notes after them.", "substrate": {"formula": "NbO2", "space_group": "I4_1/a", "lattice_lengths_A": [13.685, 13.685, 5.986], "face": "(100)", "cells_in_the_ending": 1, "outer_planes_before_relaxing": "O₄, Nb₈O₈ at 1.5 Å, O₄ at 3.0 Å", "on_the_relaxed_bare_face": "each element's outermost atom lies at a depth of 0.0 Å for O and 1.1 Å for Nb", "hse06_gap_eV": 1.52, "r2scan_rvv10_gap_without_spin_orbit_coupling_eV": 0.72, "spin_orbit_coupling_included": true, "bare_ionisation_energy_eV": 4.89, "bare_electron_affinity_eV": 3.37}, "film": {"formula": "Sn", "space_group": "I4_1/amd", "lattice_lengths_A": [5.836, 5.836, 3.185], "face": "(101)", "cells_in_the_ending": 1, "outer_planes_before_relaxing": "Sn, Sn at 0.7 Å, Sn at 2.8 Å", "note": "The lattice lengths are the unstrained crystal's, and the bare levels the strained film's.", "bare_work_function_eV": 4.1}, "fit": "4 cells of Sn(101) on 1 of NbO₂(100), with [010] along [001], in 81.9 Å² and 232 atoms; the film is strained by +2.9% and +2.6% in the plane and −2.3% along its normal", "values": {"electron_barrier_eV": 0.38, "hole_barrier_eV": 1.13, "work_of_separation_J_per_m2": 0.65, "shortest_distance_across_A": 2.14, "interface_dipole_eV": 0.34}, "standard_errors": {"electron_barrier_eV": 0.2, "hole_barrier_eV": 0.2, "interface_dipole_eV": 0.2, "shortest_distance_across_A": 0.01}, "definitions": {"electron_barrier_eV": "The substrate's conduction edge less the Fermi level.", "hole_barrier_eV": "The Fermi level less the substrate's valence edge.", "work_of_separation_J_per_m2": "The energy to part the interface into two relaxed slabs, with the film still strained.", "shortest_distance_across_A": "The shortest distance between an atom of the substrate and one of the film.", "interface_dipole_eV": "How far joining raises the film's levels against the substrate's, from where a common vacuum level puts them.", "standard_errors": "Rough allowances for tied endings, a field in a slab, charge in r²SCAN's bands or a semimetal's gap on the k-mesh. They aren't statistical, and leave out the method's own error."}, "search": ["the learned potential PET-MAD, with D3's dispersion, relaxed 32 placings of 2 pairs of endings, and has a work of separation of 0.62 J/m² for this one", "NbO₂ ends, before relaxing and in one cell of its face, in O₄, Nb₈O₈ at 1.5 Å, O₄ at 3.0 Å", "Sn ends, before relaxing and in one cell of its face, in Sn, Sn at 0.7 Å, Sn at 2.8 Å"], "other_endings": ["in the same DFT with NbO₂ ending in another arrangement of the same planes, which ranks 0.03 J/m² behind: electron barrier 0.42 eV, hole barrier 1.09 eV, dipole +0.31 eV and work of separation 0.65 J/m², with a bare ionisation energy of 4.88 eV for NbO₂ and Sn–O nearest across (its joined cell's furthest atom, of Sn, moved 0.57 Å; less sure, for states deep in a bare slab's gap)", "another pair of endings ties with the first, in this ranking or in the potential's alone, so its values could have come first"], "bonding": "shortest distance across 2.14 Å (Sn–O, the film's atom first); contacts within 1.17 times their covalent radii and 0.7 Å of both atoms' shortest: Sn–O 4.9 per nm² at 2.14–2.19 Å, Sn–Nb 2.4 per nm² at 3.01–3.02 Å", "structure": {"cell_A": [[5.986, 0.0, 0.0], [0.0, 13.685, 0.0], [0.0, 0.0, 53.76]], "symbols": "O O O O Nb Nb O O Nb Nb O O Nb Nb O O O O Nb Nb O O O O O O O O Nb Nb O O O O Nb Nb O O Nb Nb O O Nb Nb O O O O O O O O Nb Nb O O Nb Nb O O Nb Nb O O O O Nb Nb O O O O O O O O Nb Nb O O O O Nb Nb O O Nb Nb O O Nb Nb O O O O O O O O Nb Nb Nb Nb O O O O Nb Nb O O O O Nb Nb O O O O O O O O Nb Nb O O O O Nb Nb O O Nb Nb O O Nb Nb O O O O O O O O Nb Nb O O Nb Nb O O Nb Nb O O O O Nb Nb O O O O O O O O Nb Nb O O O O Nb Nb O O Nb Nb O O Nb Nb O O O O Sn Sn Sn Sn Sn Sn Sn Sn Sn Sn Sn Sn Sn Sn Sn Sn Sn Sn Sn Sn Sn Sn Sn Sn Sn Sn Sn Sn Sn Sn Sn Sn Sn Sn Sn Sn Sn Sn Sn Sn", "substrate_atoms": 192, "positions_from_the_learned_potential_A": [[5.25, 8.52, 7.11], [5.23, 1.68, 7.11], [2.24, 8.53, 7.14], [2.25, 1.69, 7.14], [5.43, 11.94, 8.62], [5.05, 5.1, 8.63], [3.69, 13.24, 8.28], [0.79, 6.4, 8.28], [0.74, 8.35, 8.32], [3.75, 1.51, 8.33], [0.77, 3.79, 8.32], [3.71, 10.64, 8.32], [3.75, 8.68, 8.27], [0.73, 1.84, 8.27], [3.69, 3.66, 8.23], [0.8, 10.5, 8.23], [0.8, 13.36, 8.18], [3.69, 6.52, 8.18], [2.39, 5.1, 8.8], [2.1, 11.94, 8.81], [2.24, 8.53, 9.74], [2.24, 1.68, 9.74], [5.23, 8.52, 9.73], [5.24, 1.67, 9.73], [4.97, 12.09, 10.41], [5.51, 5.25, 10.42], [2.31, 12.0, 10.62], [2.18, 5.16, 10.62], [2.05, 1.79, 11.78], [2.44, 8.63, 11.78], [3.7, 7.06, 11.81], [0.79, 0.22, 11.8], [0.73, 3.3, 11.83], [3.75, 10.14, 11.83], [0.54, 11.92, 11.83], [3.94, 5.08, 11.83], [3.75, 3.12, 11.76], [0.73, 9.96, 11.76], [3.86, 12.21, 12.02], [0.64, 5.37, 12.03], [0.78, 7.3, 11.84], [3.7, 0.45, 11.83], [5.1, 8.6, 12.0], [5.37, 1.76, 12.0], [2.25, 11.97, 13.26], [2.24, 5.13, 13.26], [5.19, 11.98, 13.42], [5.29, 5.13, 13.42], [2.3, 1.71, 13.77], [2.19, 8.55, 13.77], [5.23, 1.71, 13.93], [5.25, 8.56, 13.93], [2.42, 5.13, 15.17], [2.07, 11.97, 15.17], [0.73, 6.49, 15.3], [3.76, 13.33, 15.3], [3.59, 1.56, 15.3], [0.9, 8.4, 15.3], [3.75, 10.6, 15.3], [0.74, 3.75, 15.3], [0.93, 1.84, 15.3], [3.56, 8.68, 15.3], [0.7, 10.44, 15.31], [3.79, 3.6, 15.31], [3.81, 6.67, 15.31], [0.68, 13.52, 15.31], [5.39, 11.97, 15.45], [5.08, 5.13, 15.45], [5.22, 1.72, 16.66], [5.25, 8.56, 16.66], [2.31, 1.71, 16.85], [2.18, 8.55, 16.85], [2.18, 5.14, 17.19], [2.31, 11.98, 17.19], [5.25, 5.13, 17.37], [5.22, 11.97, 17.37], [5.08, 8.56, 18.58], [5.39, 1.72, 18.58], [0.68, 0.17, 18.72], [3.81, 7.01, 18.72], [3.79, 10.09, 18.73], [0.7, 3.25, 18.73], [3.56, 5.0, 18.73], [0.93, 11.84, 18.73], [0.74, 9.93, 18.73], [3.75, 3.09, 18.73], [0.9, 5.28, 18.73], [3.59, 12.12, 18.73], [3.76, 0.36, 18.73], [0.73, 7.2, 18.73], [2.07, 1.71, 18.86], [2.42, 8.55, 18.86], [5.25, 5.13, 20.11], [5.23, 11.97, 20.11], [2.19, 5.13, 20.26], [2.3, 11.98, 20.26], [5.29, 8.55, 20.61], [5.19, 1.71, 20.61], [2.24, 8.56, 20.77], [2.25, 1.71, 20.77], [5.42, 11.97, 22.02], [5.06, 5.13, 22.02], [0.59, 8.4, 22.14], [3.89, 1.56, 22.14], [3.73, 13.33, 22.14], [0.76, 6.49, 22.14], [0.76, 3.75, 22.14], [3.73, 10.6, 22.14], [3.92, 8.68, 22.15], [0.57, 1.84, 22.15], [3.69, 3.6, 22.15], [0.8, 10.44, 22.15], [0.81, 13.52, 22.15], [3.68, 6.67, 22.15], [2.4, 5.13, 22.3], [2.09, 11.97, 22.3], [2.23, 8.56, 23.5], [2.26, 1.72, 23.5], [5.3, 8.55, 23.69], [5.17, 1.71, 23.69], [5.17, 11.98, 24.03], [5.3, 5.14, 24.03], [2.26, 11.97, 24.22], [2.23, 5.13, 24.22], [2.09, 1.72, 25.42], [2.4, 8.56, 25.42], [3.68, 7.01, 25.56], [0.81, 0.17, 25.56], [0.8, 3.25, 25.57], [3.69, 10.09, 25.57], [0.57, 11.84, 25.57], [3.92, 5.0, 25.57], [3.73, 3.09, 25.57], [0.76, 9.93, 25.57], [3.89, 12.12, 25.58], [0.59, 5.28, 25.58], [0.76, 7.2, 25.58], [3.73, 0.36, 25.58], [5.06, 8.55, 25.7], [5.42, 1.71, 25.7], [2.25, 11.97, 26.95], [2.24, 5.13, 26.95], [5.19, 11.98, 27.11], [5.29, 5.13, 27.11], [2.3, 1.71, 27.45], [2.19, 8.55, 27.45], [5.23, 1.71, 27.61], [5.25, 8.56, 27.61], [2.42, 5.11, 28.88], [2.08, 11.96, 28.88], [0.73, 6.47, 28.98], [3.76, 13.32, 28.98], [3.59, 1.54, 28.98], [0.9, 8.38, 28.98], [3.75, 10.59, 29.0], [0.74, 3.74, 29.0], [0.93, 1.82, 28.98], [3.56, 8.67, 28.98], [0.71, 10.42, 29.01], [3.79, 3.57, 29.01], [3.79, 6.66, 28.98], [0.69, 13.5, 28.97], [5.4, 11.95, 29.12], [5.07, 5.11, 29.13], [5.26, 1.71, 30.34], [5.23, 8.55, 30.34], [2.29, 1.68, 30.53], [2.2, 8.52, 30.53], [2.18, 5.19, 30.88], [2.3, 12.04, 30.89], [5.28, 5.17, 31.03], [5.19, 12.02, 31.03], [5.11, 8.59, 32.25], [5.36, 1.75, 32.25], [0.66, 0.18, 32.37], [3.83, 7.02, 32.35], [3.79, 10.15, 32.36], [0.68, 3.3, 32.36], [3.63, 5.01, 32.41], [0.86, 11.85, 32.41], [0.78, 9.91, 32.43], [3.71, 3.06, 32.44], [0.88, 5.34, 32.43], [3.61, 12.18, 32.44], [3.73, 0.44, 32.49], [0.76, 7.28, 32.49], [1.98, 1.74, 32.46], [2.51, 8.58, 32.46], [5.23, 5.14, 33.68], [5.24, 11.98, 33.68], [2.26, 5.17, 33.89], [2.23, 12.02, 33.88], [5.25, 8.48, 46.65], [5.25, 12.36, 46.34], [5.25, 10.24, 44.13], [5.25, 0.3, 43.71], [5.25, 11.83, 41.47], [5.25, 8.81, 40.84], [5.23, 13.44, 38.82], [5.2, 10.1, 37.97], [5.41, 1.57, 35.49], [5.24, 12.33, 35.79], [2.26, 5.06, 46.65], [2.26, 8.94, 46.34], [2.26, 6.81, 44.13], [2.26, 10.56, 43.71], [2.26, 8.41, 41.47], [2.26, 5.39, 40.84], [2.23, 9.99, 38.81], [2.27, 6.99, 38.0], [2.23, 11.53, 35.98], [2.09, 8.63, 35.47], [5.25, 1.64, 46.65], [5.25, 5.52, 46.34], [5.25, 3.39, 44.13], [5.25, 7.14, 43.71], [5.25, 4.99, 41.47], [5.25, 1.97, 40.84], [5.27, 6.6, 38.83], [5.3, 3.25, 37.97], [5.09, 8.42, 35.49], [5.23, 5.49, 35.79], [2.26, 11.9, 46.65], [2.26, 2.1, 46.34], [2.26, 13.66, 44.13], [2.26, 3.72, 43.71], [2.26, 1.57, 41.47], [2.26, 12.23, 40.84], [2.29, 3.15, 38.81], [2.24, 0.14, 38.01], [2.25, 4.69, 35.99], [2.43, 1.79, 35.47]], "relaxed_positions_A": [[5.25, 8.52, 7.11], [5.23, 1.68, 7.11], [2.24, 8.53, 7.14], [2.25, 1.69, 7.14], [5.43, 11.94, 8.62], [5.05, 5.1, 8.63], [3.69, 13.24, 8.28], [0.79, 6.4, 8.28], [0.74, 8.35, 8.32], [3.75, 1.51, 8.33], [0.77, 3.79, 8.32], [3.71, 10.64, 8.32], [3.75, 8.68, 8.27], [0.73, 1.84, 8.27], [3.69, 3.66, 8.23], [0.8, 10.5, 8.23], [0.8, 13.36, 8.18], [3.69, 6.52, 8.18], [2.39, 5.1, 8.8], [2.1, 11.94, 8.81], [2.24, 8.53, 9.74], [2.24, 1.68, 9.74], [5.23, 8.52, 9.73], [5.24, 1.67, 9.73], [4.97, 12.09, 10.41], [5.51, 5.25, 10.42], [2.31, 12.0, 10.62], [2.18, 5.16, 10.62], [2.05, 1.79, 11.78], [2.44, 8.63, 11.78], [3.7, 7.06, 11.81], [0.79, 0.22, 11.8], [0.73, 3.3, 11.83], [3.75, 10.14, 11.83], [0.54, 11.92, 11.83], [3.94, 5.08, 11.83], [3.75, 3.12, 11.76], [0.73, 9.96, 11.76], [3.86, 12.21, 12.02], [0.64, 5.37, 12.03], [0.78, 7.3, 11.84], [3.7, 0.45, 11.83], [5.1, 8.6, 12.0], [5.37, 1.76, 12.0], [2.25, 11.97, 13.26], [2.24, 5.13, 13.26], [5.19, 11.98, 13.42], [5.29, 5.13, 13.42], [2.3, 1.71, 13.77], [2.19, 8.55, 13.77], [5.23, 1.71, 13.93], [5.25, 8.56, 13.93], [2.42, 5.13, 15.17], [2.07, 11.97, 15.17], [0.73, 6.49, 15.3], [3.76, 13.33, 15.3], [3.59, 1.56, 15.3], [0.9, 8.4, 15.3], [3.75, 10.6, 15.3], [0.74, 3.75, 15.3], [0.93, 1.84, 15.3], [3.56, 8.68, 15.3], [0.7, 10.44, 15.31], [3.79, 3.6, 15.31], [3.81, 6.67, 15.31], [0.68, 13.52, 15.31], [5.39, 11.97, 15.45], [5.08, 5.13, 15.45], [5.22, 1.72, 16.66], [5.25, 8.56, 16.66], [2.31, 1.71, 16.85], [2.18, 8.55, 16.85], [2.18, 5.14, 17.19], [2.31, 11.98, 17.19], [5.25, 5.13, 17.37], [5.22, 11.97, 17.37], [5.08, 8.56, 18.58], [5.39, 1.72, 18.58], [0.68, 0.17, 18.72], [3.81, 7.01, 18.72], [3.79, 10.09, 18.73], [0.7, 3.25, 18.73], [3.56, 5.0, 18.73], [0.93, 11.84, 18.73], [0.74, 9.93, 18.73], [3.75, 3.09, 18.73], [0.9, 5.28, 18.73], [3.59, 12.12, 18.73], [3.76, 0.36, 18.73], [0.73, 7.2, 18.73], [2.07, 1.71, 18.86], [2.42, 8.55, 18.86], [5.25, 5.13, 20.11], [5.23, 11.97, 20.11], [2.19, 5.13, 20.26], [2.3, 11.98, 20.26], [5.29, 8.55, 20.61], [5.19, 1.71, 20.61], [2.24, 8.56, 20.77], [2.25, 1.71, 20.77], [5.42, 11.97, 22.02], [5.06, 5.13, 22.02], [0.59, 8.4, 22.14], [3.89, 1.56, 22.14], [3.73, 13.33, 22.14], [0.76, 6.49, 22.14], [0.76, 3.75, 22.14], [3.73, 10.6, 22.14], [3.92, 8.68, 22.15], [0.57, 1.84, 22.15], [3.69, 3.6, 22.15], [0.8, 10.44, 22.15], [0.81, 13.52, 22.15], [3.68, 6.67, 22.15], [2.4, 5.13, 22.3], [2.09, 11.97, 22.3], [2.23, 8.56, 23.5], [2.26, 1.72, 23.5], [5.3, 8.55, 23.69], [5.17, 1.71, 23.69], [5.17, 11.98, 24.03], [5.3, 5.14, 24.03], [2.26, 11.97, 24.22], [2.23, 5.13, 24.22], [2.09, 1.72, 25.42], [2.4, 8.56, 25.42], [3.68, 7.01, 25.56], [0.81, 0.17, 25.56], [0.8, 3.25, 25.57], [3.69, 10.09, 25.57], [0.57, 11.84, 25.57], [3.92, 5.0, 25.57], [3.73, 3.09, 25.57], [0.76, 9.93, 25.57], [3.89, 12.12, 25.58], [0.59, 5.28, 25.58], [0.76, 7.2, 25.58], [3.73, 0.36, 25.58], [5.06, 8.55, 25.7], [5.42, 1.71, 25.7], [2.25, 11.97, 26.95], [2.24, 5.13, 26.95], [5.19, 11.98, 27.11], [5.29, 5.13, 27.11], [2.3, 1.71, 27.45], [2.19, 8.55, 27.45], [5.23, 1.71, 27.61], [5.25, 8.56, 27.61], [2.41, 5.13, 28.9], [2.08, 11.97, 28.9], [0.71, 6.49, 28.99], [3.78, 13.34, 28.99], [3.59, 1.56, 28.96], [0.9, 8.4, 28.96], [3.76, 10.59, 28.99], [0.73, 3.74, 28.99], [0.94, 1.84, 28.97], [3.55, 8.68, 28.97], [0.7, 10.42, 29.01], [3.79, 3.58, 29.01], [3.8, 6.68, 29.02], [0.68, 13.52, 29.02], [5.41, 11.97, 29.13], [5.07, 5.12, 29.13], [5.25, 1.73, 30.34], [5.23, 8.57, 30.34], [2.32, 1.71, 30.52], [2.17, 8.55, 30.53], [2.11, 5.14, 30.91], [2.37, 11.99, 30.91], [5.3, 5.1, 31.07], [5.18, 11.96, 31.07], [5.15, 8.56, 32.19], [5.33, 1.72, 32.18], [0.65, 0.2, 32.48], [3.84, 7.03, 32.44], [3.82, 10.07, 32.54], [0.67, 3.21, 32.57], [3.63, 4.99, 32.4], [0.86, 11.83, 32.41], [0.78, 9.89, 32.49], [3.71, 3.05, 32.48], [0.88, 5.3, 32.48], [3.6, 12.14, 32.48], [3.74, 0.4, 32.55], [0.75, 7.24, 32.55], [1.99, 1.71, 32.47], [2.51, 8.55, 32.47], [5.21, 5.12, 33.69], [5.25, 11.96, 33.69], [2.28, 5.15, 33.91], [2.2, 12.0, 33.91], [5.23, 8.49, 46.74], [5.23, 12.37, 46.44], [5.23, 10.24, 44.22], [5.23, 0.3, 43.8], [5.23, 11.84, 41.56], [5.23, 8.82, 40.93], [5.24, 13.58, 38.76], [5.22, 10.28, 38.26], [5.29, 1.43, 35.97], [5.24, 12.17, 35.82], [2.24, 5.06, 46.74], [2.24, 8.95, 46.44], [2.24, 6.82, 44.22], [2.24, 10.57, 43.8], [2.23, 8.42, 41.56], [2.24, 5.4, 40.93], [2.23, 10.01, 38.93], [2.22, 7.05, 38.04], [2.24, 11.55, 36.06], [2.15, 8.67, 35.46], [5.23, 1.64, 46.74], [5.23, 5.53, 46.44], [5.23, 3.4, 44.22], [5.23, 7.15, 43.8], [5.23, 5.0, 41.56], [5.23, 1.98, 40.93], [5.22, 6.73, 38.76], [5.24, 3.44, 38.27], [5.17, 8.27, 35.96], [5.23, 5.32, 35.82], [2.24, 11.91, 46.74], [2.24, 2.11, 46.44], [2.24, 13.66, 44.22], [2.24, 3.73, 43.8], [2.23, 1.57, 41.56], [2.24, 12.24, 40.93], [2.24, 3.17, 38.93], [2.25, 0.2, 38.04], [2.25, 4.71, 36.05], [2.33, 1.82, 35.46]], "largest_force_eV_per_A": 0.07}, "notes_on_the_results": {"warnings": ["Alone, the slab of NbO₂ has states deep in its gap, as a face that isn't fully reconstructed does. Its bare levels, the dipole and the work may therefore be far from a real surface's, and so may the line-up where the crystals hardly bond.", "The Fermi level has reached r²SCAN's own conduction band, whose carriers hold it back, so the barriers are less sure. The edges are read just behind the relaxed atoms."]}, "run_times": ["structure search with the learned potential PET-MAD and D3 (232 atoms): 501 s on 16 vCPUs (Intel Xeon).", "r²SCAN+rVV10 potentials and edges of a bulk crystal in our DFT code (48 atoms): 22 s on 16 vCPUs (AMD EPYC).", "HSE06 band edges of a bulk crystal in our DFT code (48 atoms): 22 s on 60 vCPUs (AMD EPYC).", "r²SCAN+rVV10 relaxation of a slab in our DFT code, 6 runs (40 to 232 atoms): 46 to 3,747 s each on 16 vCPUs (Intel Xeon).", "r²SCAN+rVV10 single point of a slab in our DFT code, 2 runs (232 atoms): 254 to 353 s each on 60 vCPUs (Intel Xeon).", "r²SCAN+rVV10 single point of a slab in our DFT code, 3 runs (40 to 192 atoms): 86 to 405 s each on 16 vCPUs (Intel Xeon)."]}